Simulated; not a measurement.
{"series": "Ordered monolayers: R = benzyl; bare Ru(0001); 4.54 molecules per nm²", "what_changes": "the head", "about": "These values are gathered from the members' own records, and the series may have further members that aren't given here. A pair of members is compared in the methods that have both. The methods disagree on it if two put it in opposite orders, each by more than any stated margin, and it's otherwise too close to tell if one is within that margin. Signs are counted likewise. A percentage is null where the mean size is within the margin. Agreement between methods doesn't show that they're right.", "quantities": [{"quantity": "the energy of the equation, per molecule, in eV", "methods_and_checks": ["Plane-wave PAW DFT in VASP 6.6.1, at 0 K with no vibrations. rev-vdW-DF2 relaxed the structures, and r²SCAN+rVV10, optB88-vdW and BEEF-vdW are single points on those. These calculations missed our marks against measured monolayers, as their changes of work function are off by 69 to 87%, mostly too negative, and their energies are unchecked. A second, harder search of 55 random layers found a packing over 0.1 eV lower for 3 of them, by up to 0.3 eV (16%). It moved their changes of work function, which depend strongly on the packing, by about 0.14 eV (12%) on average, and by up to 1.6 eV."], "members": [{"member": "R–COOH → RCOO* + ½ H₂", "note": "This layer is overcrowded: in rev-vdW-DF2 that of 3.17 per nm², at -2.44 eV a molecule, is lower even per area.", "rev-vdW-DF2": -1.65, "r²SCAN+rVV10": -1.89, "optB88-vdW": -1.89, "BEEF-vdW": -0.99}, {"member": "R–PO(OH)₂ → RPO₃H* + ½ H₂", "rev-vdW-DF2": -2.25, "r²SCAN+rVV10": -2.62, "optB88-vdW": -2.48, "BEEF-vdW": -1.33}, {"member": "R–SH → RS* + ½ H₂", "rev-vdW-DF2": -2.45, "r²SCAN+rVV10": -2.65, "optB88-vdW": -2.51, "BEEF-vdW": -1.82}], "agreement": {"margin": 0.1, "all methods": {"on_each_member's_sign": {"agree": 3, "disagree": 0}, "on_each_pair's_order": {"agree": 2, "disagree": 0, "too_close_to_tell": 1}}, "r²SCAN+rVV10 against rev-vdW-DF2": {"on_each_member's_sign": {"agree": 3, "disagree": 0}, "on_each_pair's_order": {"agree": 2, "disagree": 0, "too_close_to_tell": 1}, "mean_difference": -0.27, "mean_absolute_difference_as_percent_of_the_mean_size": 12.8, "mean_absolute_difference_in_changes_between_members_as_percent_of_their_mean_size": 21.3}, "optB88-vdW against rev-vdW-DF2": {"on_each_member's_sign": {"agree": 3, "disagree": 0}, "on_each_pair's_order": {"agree": 2, "disagree": 0, "too_close_to_tell": 1}, "mean_difference": -0.177, "mean_absolute_difference_as_percent_of_the_mean_size": 8.3, "mean_absolute_difference_in_changes_between_members_as_percent_of_their_mean_size": 22.5}, "BEEF-vdW against rev-vdW-DF2": {"on_each_member's_sign": {"agree": 3, "disagree": 0}, "on_each_pair's_order": {"agree": 3, "disagree": 0}, "mean_difference": 0.737, "mean_absolute_difference_as_percent_of_the_mean_size": 34.8, "mean_absolute_difference_in_changes_between_members_as_percent_of_their_mean_size": 36.2}}}, {"quantity": "the change of work function, in eV", "methods_and_checks": ["Plane-wave PAW DFT in VASP 6.6.1, at 0 K with no vibrations. rev-vdW-DF2 relaxed the structures, and r²SCAN+rVV10, optB88-vdW and BEEF-vdW are single points on those. These calculations missed our marks against measured monolayers, as their changes of work function are off by 69 to 87%, mostly too negative, and their energies are unchecked. A second, harder search of 55 random layers found a packing over 0.1 eV lower for 3 of them, by up to 0.3 eV (16%). It moved their changes of work function, which depend strongly on the packing, by about 0.14 eV (12%) on average, and by up to 1.6 eV."], "members": [{"member": "R–COOH → RCOO* + ½ H₂", "note": "This layer is overcrowded: in rev-vdW-DF2 that of 3.17 per nm², at -2.44 eV a molecule, is lower even per area.", "rev-vdW-DF2": -1.39, "r²SCAN+rVV10": -1.38, "optB88-vdW": -1.33, "BEEF-vdW": -1.21}, {"member": "R–PO(OH)₂ → RPO₃H* + ½ H₂", "rev-vdW-DF2": -2.46, "r²SCAN+rVV10": -2.43, "optB88-vdW": -2.41, "BEEF-vdW": -2.25}, {"member": "R–SH → RS* + ½ H₂", "rev-vdW-DF2": -1.79, "r²SCAN+rVV10": -1.78, "optB88-vdW": -1.75, "BEEF-vdW": -1.61}], "agreement": {"margin": 0.3, "all methods": {"on_each_member's_sign": {"agree": 3, "disagree": 0}, "on_each_pair's_order": {"agree": 3, "disagree": 0}}, "r²SCAN+rVV10 against rev-vdW-DF2": {"on_each_member's_sign": {"agree": 3, "disagree": 0}, "on_each_pair's_order": {"agree": 3, "disagree": 0}, "mean_difference": 0.0167, "mean_absolute_difference_as_percent_of_the_mean_size": 0.9, "mean_absolute_difference_in_changes_between_members_as_percent_of_their_mean_size": 1.9}, "optB88-vdW against rev-vdW-DF2": {"on_each_member's_sign": {"agree": 3, "disagree": 0}, "on_each_pair's_order": {"agree": 3, "disagree": 0}, "mean_difference": 0.05, "mean_absolute_difference_as_percent_of_the_mean_size": 2.7, "mean_absolute_difference_in_changes_between_members_as_percent_of_their_mean_size": 1.9}, "BEEF-vdW against rev-vdW-DF2": {"on_each_member's_sign": {"agree": 3, "disagree": 0}, "on_each_pair's_order": {"agree": 3, "disagree": 0}, "mean_difference": 0.19, "mean_absolute_difference_as_percent_of_the_mean_size": 10.1, "mean_absolute_difference_in_changes_between_members_as_percent_of_their_mean_size": 2.8}}}]}